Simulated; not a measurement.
{"material": "R-3c Zr₃O(10-11) on Fm-3m NaCl(100)", "family": "metals on semiconductors and insulators", "design": {"substrate": "NaCl", "film": "Zr3O", "fit": 1}, "method": "One abrupt interface between two stoichiometric slabs in vacuum, at 0 K, with the film strained to the substrate. Indices are on the axes of each space group's standard setting. Each crystal was relaxed beforehand in r²SCAN+rVV10 in VASP. The learned potential PET-MAD ranked its faces and endings, and with D3 chose the arrangement, and but for magnetic metals and some other magnets set the film's thinning and inner displacements and each slab's far face, which DFT holds as they are. r²SCAN+rVV10 in our DFT code (PAW, 480 eV, dipole correction) relaxed up to 6 Å on each side of the interface, and the same atoms of each slab alone, for up to three pairs of endings. The values are those of the pair with the highest work of separation less the cost of its two cuts, which is the potential's less what the bare slabs gain in DFT. Band edges are those of the unstrained bulk crystals in HSE06, plus any spin–orbit shift from r²SCAN in VASP, lined up by the atoms' potentials in each slab's middle, and followed to the interface along any field there.", "check_against_measurements": {"summary": "The barriers were compared with published measurements on 249 pairs, whatever face was measured and with a pair's two barriers related by its measured gap, and were 0.45 eV off for electrons and 0.53 for holes (root mean square), with the largest misses on wide gaps. Their differences between two substrates under one metal beat predicting none, though for electrons only narrowly without the gaps of over 5 eV, but those between two metals on one substrate didn't: they were 0.44 eV off against 0.38, though 70% of those measured at 0.2 eV or more had the right sign. The works were compared with those of 62 pairs, mostly from liquid drops on ceramics or glass and then raised by 28% (the median by which the solid metals' calculated surface energies exceed their liquids' measured surface tensions), and were 0.76 J/m² too high on average, most of all on nitrides, SiC and diamond, and their differences were worse than predicting none (1.04 against 0.54 J/m²). The dipole is unchecked. Where two metals' barriers were calculated to differ by 0.65 eV or more, the measured difference was typically a third of that, so a ranking of metals is the calculation's, and may not hold in real contacts. The 25 electron barriers that were calculated at 0.6 eV or less, with 1.5 eV or more for holes, were 0.5 eV too low on average. About a fifth of the library was added after this comparison: most of its magnets, ordered alloys and semimetals, every crystal of over 24 atoms, and those with Pr, Nd or a noble gas. Eleven electron barriers with those metals, seven of them Cr's, were then 0.77 eV off, or 0.43 without Cr on BN, which was 2.2 eV too low. Three more were stopped unfinished.", "properties": {"electron barrier": {"bar": "missed, with an error in a change of substrate of 0.63 eV, against a bar of 0.40 and 1.31 for predicting no change", "least_change_taken_as_resolved": "0.65 eV"}, "hole barrier": {"bar": "missed, with an error in a change of substrate of 0.80 eV, against a bar of 0.40 and 1.71 for predicting no change", "least_change_taken_as_resolved": "0.8 eV"}}, "failed": {"a barrier's change between two metals on one substrate": "an error of 0.44 eV, against a bar of 0.40 and 0.38 for predicting no change", "work of separation": "an error in a change of 1.04 J/m², against a bar of 0.45 and 0.54 for predicting no change"}}, "known_limit": "Against measurements of liquid metals on crystals with a gap, this method's works of separation did worse than predicting no change. They are those of ideal, clean faces, and can be many times the measured ones, above all on diamond, SiC and nitrides. Our DFT code often warns that a k-mesh, which is shifted off Γ, lacks the crystal's symmetry. For 107 bulk crystals with that warning, the HSE06 gaps were within 0.1 eV of VASP's. Its effect on the slabs is untested.", "warnings": ["Nothing tests how far the two crystals would react in time, or whether this interface could be grown. Other faces, endings or oxygen contents can give very different values."], "caution": "Some of these results are doubtful; see the notes after them.", "substrate": {"formula": "NaCl", "space_group": "Fm-3m", "lattice_lengths_A": [5.551, 5.551, 5.551], "face": "(100)", "cells_in_the_ending": 1, "outer_planes_before_relaxing": "NaCl, NaCl at 2.8 Å", "on_the_relaxed_bare_face": "each element's outermost atom lies at a depth of 0.0 Å for Cl and 0.1 Å for Na", "hse06_gap_eV": 6.69, "r2scan_rvv10_gap_without_spin_orbit_coupling_eV": 6.02, "spin_orbit_coupling_included": false, "bare_ionisation_energy_eV": 7.54, "bare_electron_affinity_eV": 0.85}, "film": {"formula": "Zr3O", "space_group": "R-3c", "lattice_lengths_A": [5.644, 5.644, 15.541], "face": "(10-11)", "cells_in_the_ending": 1, "outer_planes_before_relaxing": "Zr, Zr at 0.7 Å, O at 1.2 Å, Zr at 1.6 Å", "on_the_relaxed_bare_face": "each element's outermost atom lies at a depth of 0.0 Å for Zr and 0.9 Å for O", "note": "The lattice lengths are the unstrained crystal's, and the bare levels the strained film's.", "bare_work_function_eV": 3.17}, "fit": "2 cells of Zr₃O(10-11) on 4 of NaCl(100), with [1-210] along [001], in 61.6 Å² and 96 atoms; the film is strained by +2.2% and −1.6% in the plane and −0.2% along its normal", "values": {"electron_barrier_eV": 1.13, "hole_barrier_eV": 5.55, "work_of_separation_J_per_m2": 0.66, "shortest_distance_across_A": 2.5, "interface_dipole_eV": 1.19}, "standard_errors": {}, "definitions": {"electron_barrier_eV": "The substrate's conduction edge less the Fermi level.", "hole_barrier_eV": "The Fermi level less the substrate's valence edge.", "work_of_separation_J_per_m2": "The energy to part the interface into two relaxed slabs, with the film still strained.", "shortest_distance_across_A": "The shortest distance between an atom of the substrate and one of the film.", "interface_dipole_eV": "How far joining raises the film's levels against the substrate's, from where a common vacuum level puts them."}, "search": ["the learned potential PET-MAD, with D3's dispersion, relaxed 30 placings of 3 pairs of endings, and has a work of separation of 0.83 J/m² for this one", "NaCl ends, before relaxing and in one cell of its face, in NaCl, NaCl at 2.8 Å", "Zr₃O ends, before relaxing and in one cell of its face, in Zr, Zr at 0.7 Å, O at 1.2 Å, Zr at 1.6 Å"], "other_endings": ["in the same DFT with Zr₃O ending in Zr, O at 0.4 Å, Zr at 0.9 Å, Zr at 1.6 Å, which ranks 0.13 J/m² behind: electron barrier 1.17 eV, hole barrier 5.51 eV, dipole +1.08 eV and work of separation 0.54 J/m², with a bare work function of 3.10 eV for Zr₃O and O–Na nearest across (its joined cell's furthest atom, of Na, moved 1.11 Å)", "in the same DFT with Zr₃O ending in O, Zr at 0.4 Å, Zr at 1.2 Å, Zr at 1.9 Å, which ranks 0.30 J/m² behind: electron barrier 1.72 eV, hole barrier 4.96 eV, dipole +1.16 eV and work of separation 0.48 J/m², with a bare work function of 3.73 eV for Zr₃O and O–Na nearest across (its joined cell's furthest atom, of Na, moved 0.55 Å)"], "bonding": "shortest distance across 2.50 Å (O–Na, the film's atom first); contacts within 1.17 times their covalent radii and 0.7 Å of both atoms' shortest: O–Na 1.6 per nm² at 2.50 Å, Zr–Cl 9.7 per nm² at 2.70–2.94 Å, Zr–Na 8.1 per nm² at 3.28–3.77 Å", "structure": {"cell_A": [[3.925, 3.925, 0.0], [-7.851, 7.851, 0.0], [0.0, 0.0, 43.2]], "symbols": "Na Cl Na Cl Na Cl Na Cl Na Cl Na Cl Na Cl Na Cl Na Cl Na Cl Na Cl Na Cl Na Cl Na Cl Na Cl Na Cl Na Cl Na Cl Na Cl Na Cl Na Cl Na Cl Na Cl Na Cl Na Cl Na Cl Na Cl Na Cl Zr O Zr Zr Zr O Zr Zr Zr O Zr Zr Zr O Zr Zr Zr O Zr Zr Zr O Zr Zr Zr O Zr Zr Zr O Zr Zr Zr O Zr Zr Zr O Zr Zr", "substrate_atoms": 56, "positions_from_the_learned_potential_A": [[-3.92, 3.92, 6.95], [-1.96, 5.89, 6.84], [-1.95, 5.89, 9.66], [-3.92, 7.85, 9.69], [-3.93, 3.93, 12.46], [-1.96, 5.89, 12.46], [-1.96, 5.89, 15.23], [-0.0, 3.93, 15.23], [-3.93, 3.93, 18.01], [-1.96, 5.89, 18.01], [-1.8, 5.97, 20.66], [-3.81, 4.07, 20.84], [-3.38, 4.41, 23.49], [-1.54, 6.42, 23.43], [-3.92, 7.85, 6.95], [-5.89, 5.89, 6.84], [-5.88, 5.89, 9.66], [-7.85, 7.85, 9.69], [-3.93, 7.85, 12.46], [-1.96, 9.81, 12.46], [-1.96, 9.81, 15.23], [-0.0, 7.85, 15.23], [-3.93, 7.85, 18.01], [-1.96, 9.81, 18.01], [-2.08, 9.74, 20.69], [-4.0, 7.75, 20.91], [-4.28, 7.34, 23.65], [-2.58, 9.51, 23.95], [-7.85, 7.85, 6.95], [-5.89, 9.81, 6.84], [-5.88, 9.82, 9.66], [0.0, 3.92, 9.69], [0.0, 0.0, 12.46], [1.96, 1.96, 12.46], [1.96, 1.96, 15.23], [-3.93, 7.85, 15.23], [0.0, 0.0, 18.01], [1.96, 1.96, 18.01], [1.84, 1.87, 20.7], [3.79, 3.83, 20.87], [3.3, 3.54, 23.55], [-6.19, 9.17, 23.58], [0.0, 3.92, 6.95], [-1.96, 1.96, 6.84], [-1.95, 1.97, 9.66], [-3.92, 3.92, 9.69], [0.0, 3.93, 12.46], [1.96, 5.89, 12.46], [-1.96, 1.96, 15.23], [3.93, 3.93, 15.23], [0.0, 3.93, 18.01], [1.96, 5.89, 18.01], [-1.9, 2.05, 20.68], [0.09, 3.99, 20.91], [0.29, 4.92, 24.65], [-1.34, 2.77, 24.01], [-0.16, 6.24, 36.36], [3.73, 3.75, 36.15], [1.65, 3.49, 35.74], [-1.56, 3.93, 35.02], [-0.12, 1.16, 34.3], [0.33, 3.29, 33.9], [0.71, 5.43, 33.46], [2.2, 2.64, 32.74], [-0.89, 3.13, 31.98], [0.84, 6.67, 31.57], [-7.22, 8.23, 31.13], [1.45, 4.79, 30.42], [-4.9, 9.85, 29.65], [3.35, 4.17, 29.24], [-0.21, 2.44, 28.86], [-0.67, 5.52, 28.01], [2.14, 4.04, 27.38], [-0.02, 3.61, 26.9], [-2.28, 3.32, 26.62], [0.47, 1.74, 25.92], [-6.05, 8.2, 36.36], [-2.16, 5.71, 36.15], [-4.23, 5.46, 35.74], [-3.53, 9.82, 35.02], [-2.08, 7.05, 34.3], [-1.63, 9.18, 33.9], [-5.18, 7.39, 33.46], [-3.69, 4.61, 32.74], [-2.86, 9.02, 31.98], [-5.05, 8.63, 31.57], [-1.34, 6.27, 31.13], [-4.43, 6.75, 30.42], [-2.96, 3.99, 29.68], [-2.56, 6.15, 29.23], [-2.17, 8.33, 28.82], [-6.51, 7.53, 28.04], [-3.75, 6.04, 27.34], [-1.95, 9.54, 26.95], [-4.11, 9.38, 26.44], [-1.58, 7.62, 25.84]], "relaxed_positions_A": [[-3.92, 3.92, 6.95], [-1.96, 5.89, 6.84], [-1.95, 5.89, 9.66], [-3.92, 7.85, 9.69], [-3.93, 3.93, 12.46], [-1.96, 5.89, 12.46], [-1.96, 5.89, 15.23], [0.0, 3.93, 15.23], [-3.93, 3.93, 18.01], [-1.96, 5.89, 18.01], [-1.81, 6.0, 20.71], [-3.8, 4.08, 20.77], [-3.35, 4.43, 23.47], [-1.47, 6.42, 23.4], [-3.92, 7.85, 6.95], [-5.89, 5.89, 6.84], [-5.88, 5.89, 9.66], [-7.85, 7.85, 9.69], [-3.93, 7.85, 12.46], [-1.96, 9.81, 12.46], [-1.96, 9.81, 15.23], [0.0, 7.85, 15.23], [-3.93, 7.85, 18.01], [-1.96, 9.81, 18.01], [-2.12, 9.71, 20.84], [-4.04, 7.72, 20.87], [-4.46, 7.35, 23.87], [-2.66, 9.47, 23.93], [-7.85, 7.85, 6.95], [-5.89, 9.81, 6.84], [-5.88, 9.82, 9.66], [0.0, 3.92, 9.69], [0.0, 0.0, 12.46], [1.96, 1.96, 12.46], [1.96, 1.96, 15.23], [-3.93, 7.85, 15.23], [0.0, 0.0, 18.01], [1.96, 1.96, 18.01], [1.8, 1.82, 20.75], [3.74, 3.78, 20.79], [3.26, 3.48, 23.55], [-6.33, 9.15, 23.44], [0.0, 3.92, 6.95], [-1.96, 1.96, 6.84], [-1.95, 1.97, 9.66], [-3.92, 3.92, 9.69], [0.0, 3.93, 12.46], [1.96, 5.89, 12.46], [-1.96, 1.96, 15.23], [3.93, 3.93, 15.23], [0.0, 3.93, 18.01], [1.96, 5.89, 18.01], [-1.91, 2.04, 20.79], [0.06, 3.98, 20.79], [0.28, 4.91, 24.75], [-1.37, 2.78, 24.02], [-0.09, 6.25, 36.38], [3.79, 3.76, 36.16], [1.72, 3.51, 35.76], [-1.5, 3.94, 35.04], [-0.05, 1.17, 34.32], [0.4, 3.3, 33.92], [0.78, 5.44, 33.48], [2.27, 2.65, 32.76], [-0.82, 3.15, 32.0], [0.91, 6.68, 31.59], [-7.16, 8.25, 31.15], [1.5, 4.82, 30.41], [-4.83, 9.88, 29.68], [3.41, 4.2, 29.27], [-0.16, 2.45, 28.83], [-0.64, 5.53, 28.02], [2.21, 4.07, 27.37], [0.04, 3.63, 26.88], [-2.26, 3.37, 26.64], [0.5, 1.74, 25.91], [-5.98, 8.22, 36.38], [-2.09, 5.73, 36.16], [-4.17, 5.47, 35.76], [-3.46, 9.83, 35.04], [-2.01, 7.06, 34.32], [-1.56, 9.19, 33.92], [-5.11, 7.4, 33.48], [-3.62, 4.62, 32.76], [-2.79, 9.03, 32.0], [-4.98, 8.65, 31.59], [-1.28, 6.29, 31.14], [-4.39, 6.77, 30.42], [-2.9, 4.01, 29.69], [-2.51, 6.16, 29.26], [-2.13, 8.32, 28.79], [-6.49, 7.55, 28.05], [-3.71, 6.06, 27.33], [-1.9, 9.53, 26.94], [-4.1, 9.43, 26.5], [-1.58, 7.63, 25.83]], "largest_force_eV_per_A": 0.061}, "notes_on_the_results": {"warnings": ["The joined cell has rearranged, moving an atom of Na in NaCl by 1.6 Å, and another search could end elsewhere."]}, "run_times": ["structure search with the learned potential PET-MAD and D3 (96 atoms): 148 s on 16 vCPUs (AMD EPYC).", "r²SCAN+rVV10 potentials and edges of a bulk crystal in our DFT code (2 atoms): 4 s on 16 vCPUs (AMD EPYC).", "HSE06 band edges of a bulk crystal in our DFT code (2 atoms): 5 s on 16 vCPUs (Intel Xeon).", "r²SCAN+rVV10 relaxation of a slab in our DFT code, 7 runs (40 to 96 atoms): 46 to 380 s each on 16 vCPUs (AMD EPYC, Intel Xeon).", "r²SCAN+rVV10 single point of a slab in our DFT code, 7 runs (40 to 96 atoms): 39 to 283 s each on 16 vCPUs (Intel Xeon)."]}